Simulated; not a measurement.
{"material": "I4₁/amd Mo₂N(001) on Fm-3m ZrO₂(111)", "family": "metals on semiconductors and insulators", "design": {"substrate": "ZrO2 Fm-3m", "film": "Mo2N", "fit": 1}, "method": "One abrupt interface between two stoichiometric slabs in vacuum, at 0 K, with the film strained to the substrate. Indices are on the axes of each space group's standard setting. Each crystal was relaxed beforehand in r²SCAN+rVV10 in VASP. The learned potential PET-MAD ranked its faces and endings, and with D3 chose the arrangement, and but for magnetic metals and some other magnets set the film's thinning and inner displacements and each slab's far face, which DFT holds as they are. r²SCAN+rVV10 in our DFT code (PAW, 480 eV, dipole correction) relaxed up to 6 Å on each side of the interface, and the same atoms of each slab alone, for up to three pairs of endings. The values are those of the pair with the highest work of separation less the cost of its two cuts, which is the potential's less what the bare slabs gain in DFT. Band edges are those of the unstrained bulk crystals in HSE06, plus any spin–orbit shift from r²SCAN in VASP, lined up by the atoms' potentials in each slab's middle, and followed to the interface along any field there.", "check_against_measurements": {"summary": "The barriers were compared with published measurements on 249 pairs, whatever face was measured and with a pair's two barriers related by its measured gap, and were 0.45 eV off for electrons and 0.53 for holes (root mean square), with the largest misses on wide gaps. Their differences between two substrates under one metal beat predicting none, though for electrons only narrowly without the gaps of over 5 eV, but those between two metals on one substrate didn't: they were 0.44 eV off against 0.38, though 70% of those measured at 0.2 eV or more had the right sign. The works were compared with those of 62 pairs, mostly from liquid drops on ceramics or glass and then raised by 28% (the median by which the solid metals' calculated surface energies exceed their liquids' measured surface tensions), and were 0.76 J/m² too high on average, most of all on nitrides, SiC and diamond, and their differences were worse than predicting none (1.04 against 0.54 J/m²). The dipole is unchecked. Where two metals' barriers were calculated to differ by 0.65 eV or more, the measured difference was typically a third of that, so a ranking of metals is the calculation's, and may not hold in real contacts. The 25 electron barriers that were calculated at 0.6 eV or less, with 1.5 eV or more for holes, were 0.5 eV too low on average. About a fifth of the library was added after this comparison: most of its magnets, ordered alloys and semimetals, every crystal of over 24 atoms, and those with Pr, Nd or a noble gas. Eleven electron barriers with those metals, seven of them Cr's, were then 0.77 eV off, or 0.43 without Cr on BN, which was 2.2 eV too low. Three more were stopped unfinished.", "properties": {"electron barrier": {"bar": "missed, with an error in a change of substrate of 0.63 eV, against a bar of 0.40 and 1.31 for predicting no change", "least_change_taken_as_resolved": "0.65 eV"}, "hole barrier": {"bar": "missed, with an error in a change of substrate of 0.80 eV, against a bar of 0.40 and 1.71 for predicting no change", "least_change_taken_as_resolved": "0.8 eV"}}, "failed": {"a barrier's change between two metals on one substrate": "an error of 0.44 eV, against a bar of 0.40 and 0.38 for predicting no change", "work of separation": "an error in a change of 1.04 J/m², against a bar of 0.45 and 0.54 for predicting no change"}}, "known_limit": "Against measurements of liquid metals on crystals with a gap, this method's works of separation did worse than predicting no change. They are those of ideal, clean faces, and can be many times the measured ones, above all on diamond, SiC and nitrides. Our DFT code often warns that a k-mesh, which is shifted off Γ, lacks the crystal's symmetry. For 107 bulk crystals with that warning, the HSE06 gaps were within 0.1 eV of VASP's. Its effect on the slabs is untested.", "warnings": ["Nothing tests how far the two crystals would react in time, or whether this interface could be grown. Other faces, endings or oxygen contents can give very different values."], "substrate": {"formula": "ZrO2", "space_group": "Fm-3m", "lattice_lengths_A": [5.081, 5.081, 5.081], "face": "(111)", "cells_in_the_ending": 1, "outer_planes_before_relaxing": "O, Zr at 0.7 Å, O at 1.5 Å, O at 2.9 Å", "on_the_relaxed_bare_face": "each element's outermost atom lies at a depth of 0.0 Å for O and 0.8 Å for Zr", "hse06_gap_eV": 5.0, "r2scan_rvv10_gap_without_spin_orbit_coupling_eV": 3.89, "spin_orbit_coupling_included": true, "bare_ionisation_energy_eV": 7.88, "bare_electron_affinity_eV": 2.88}, "film": {"formula": "Mo2N", "space_group": "I4_1/amd", "lattice_lengths_A": [4.255, 4.255, 7.913], "face": "(001)", "cells_in_the_ending": 1, "outer_planes_before_relaxing": "Mo₂N, Mo₂N at 2.1 Å", "on_the_relaxed_bare_face": "each element's outermost atom lies at a depth of 0.0 Å for N and 0.3 Å for Mo", "note": "The lattice lengths are the unstrained crystal's, and the bare levels the strained film's.", "bare_work_function_eV": 3.72}, "fit": "3 cells of Mo₂N(001) on 5 of ZrO₂(111), with [110] along [1-21], in 55.9 Å² and 159 atoms; the film is strained by +3.4% and −0.5% in the plane and −1.2% along its normal", "values": {"electron_barrier_eV": 1.05, "hole_barrier_eV": 3.94, "work_of_separation_J_per_m2": 1.95, "shortest_distance_across_A": 2.08, "interface_dipole_eV": -0.21}, "standard_errors": {}, "definitions": {"electron_barrier_eV": "The substrate's conduction edge less the Fermi level.", "hole_barrier_eV": "The Fermi level less the substrate's valence edge.", "work_of_separation_J_per_m2": "The energy to part the interface into two relaxed slabs, with the film still strained.", "shortest_distance_across_A": "The shortest distance between an atom of the substrate and one of the film.", "interface_dipole_eV": "How far joining raises the film's levels against the substrate's, from where a common vacuum level puts them."}, "search": ["the learned potential PET-MAD, with D3's dispersion, relaxed 32 placings, and has a work of separation of 2.25 J/m² for this one", "ZrO₂ ends, before relaxing and in one cell of its face, in O, Zr at 0.7 Å, O at 1.5 Å, O at 2.9 Å", "Mo₂N ends, before relaxing and in one cell of its face, in Mo₂N, Mo₂N at 2.1 Å"], "other_endings": [], "bonding": "shortest distance across 2.08 Å (Mo–O, the film's atom first); contacts within 1.17 times their covalent radii and 0.7 Å of both atoms' shortest: Mo–O 10.7 per nm² at 2.08–2.31 Å, N–Zr 3.6 per nm² at 2.30–2.86 Å", "structure": {"cell_A": [[0.0, 6.223, 0.0], [-8.982, -3.111, 0.0], [0.0, 0.0, 44.8]], "symbols": "O Zr O O Zr O O Zr O O Zr O O Zr O O Zr O O Zr O O Zr O O Zr O O Zr O O Zr O O Zr O O Zr O O Zr O O Zr O O Zr O O Zr O O Zr O O Zr O O Zr O O Zr O O Zr O O Zr O O Zr O O Zr O O Zr O O Zr O O Zr O O Zr O O Zr O O Zr O O Zr O O Zr O O Zr O O Zr O Mo N Mo Mo N Mo Mo N Mo Mo N Mo Mo N Mo Mo N Mo Mo N Mo Mo N Mo Mo N Mo Mo N Mo Mo N Mo Mo N Mo Mo N Mo Mo N Mo Mo N Mo Mo N Mo Mo N Mo Mo N Mo", "substrate_atoms": 105, "positions_from_the_learned_potential_A": [[-7.18, 2.07, 6.86], [-7.19, -0.01, 7.65], [-5.39, 1.04, 8.39], [-7.18, -0.0, 9.8], [-5.39, 1.03, 10.54], [-7.18, 2.07, 11.27], [-5.39, 1.04, 12.74], [-7.19, 2.07, 13.48], [-7.19, 0.0, 14.21], [-7.19, 2.07, 15.68], [-7.19, 0.0, 16.41], [-5.39, 1.04, 17.14], [-7.19, 0.0, 18.61], [-5.39, 1.04, 19.34], [-7.19, 2.07, 20.08], [-5.39, 1.06, 21.54], [-7.17, 2.07, 22.24], [-7.13, 0.02, 22.98], [-7.14, 2.02, 24.52], [-7.21, -0.04, 25.09], [-5.43, 0.89, 26.16], [-3.59, 2.07, 6.86], [-3.59, -0.01, 7.65], [-1.79, 1.04, 8.39], [-3.59, -0.0, 9.8], [-1.8, 1.03, 10.54], [-3.59, 2.07, 11.27], [-1.8, 1.04, 12.74], [-3.59, 2.07, 13.48], [-3.59, 0.0, 14.21], [-3.59, 2.07, 15.68], [-3.59, 0.0, 16.41], [-1.8, 1.04, 17.14], [-3.59, 0.0, 18.61], [-1.8, 1.04, 19.34], [-3.59, 2.07, 20.08], [-1.78, 1.05, 21.6], [-3.61, 2.08, 22.24], [-3.64, -0.0, 22.98], [-3.61, 1.97, 24.57], [-3.65, -0.09, 25.1], [-1.47, 1.25, 26.05], [-5.39, -1.04, 6.86], [-5.39, 3.1, 7.65], [-3.59, 4.15, 8.39], [-5.39, 3.11, 9.8], [-3.6, 4.15, 10.54], [-5.39, -1.04, 11.27], [-3.59, 4.15, 12.74], [-5.39, -1.04, 13.48], [-5.39, 3.11, 14.21], [-5.39, -1.04, 15.68], [-5.39, 3.11, 16.41], [-3.59, 4.15, 17.14], [-5.39, 3.11, 18.61], [-3.59, 4.15, 19.34], [-5.39, -1.04, 20.08], [-3.6, 4.14, 21.55], [-5.38, -1.05, 22.22], [-5.36, 3.1, 23.08], [-5.39, -1.04, 24.47], [-5.39, 3.03, 25.26], [-3.63, 4.11, 25.96], [-8.98, -1.04, 6.86], [-0.0, 6.21, 7.65], [-7.18, -2.08, 8.39], [-8.98, 3.11, 9.8], [-7.19, -2.08, 10.54], [-8.98, -1.04, 11.27], [-7.19, -2.07, 12.74], [0.0, 2.07, 13.48], [-0.0, 0.0, 14.21], [0.0, 2.07, 15.68], [-0.0, 0.0, 16.41], [-7.19, -2.07, 17.14], [-0.0, 0.0, 18.61], [-7.19, -2.07, 19.34], [0.0, 2.07, 20.08], [-7.19, -2.08, 21.57], [-0.0, 2.07, 22.23], [-8.95, 3.09, 23.04], [-8.93, -0.96, 24.38], [-8.96, -3.09, 25.17], [-7.16, -2.07, 25.91], [-1.79, 5.19, 6.86], [-1.8, 3.1, 7.65], [-8.98, 1.04, 8.39], [-1.8, 3.11, 9.8], [-0.0, 4.15, 10.54], [-1.8, 5.18, 11.27], [-0.0, 4.15, 12.74], [-1.8, 5.19, 13.48], [-1.8, 3.11, 14.21], [-1.8, 5.19, 15.68], [-1.8, 3.11, 16.41], [-0.0, 4.15, 17.14], [-1.8, 3.11, 18.61], [0.0, 4.15, 19.34], [-1.8, 5.19, 20.08], [-0.01, 4.14, 21.58], [-1.8, 5.19, 22.24], [-1.86, 3.15, 23.07], [-1.86, 5.31, 24.47], [-1.81, 3.12, 25.19], [-0.14, 4.28, 25.91], [-8.28, -0.45, 37.67], [-6.79, -2.01, 37.94], [-8.17, 2.55, 37.61], [-0.76, 1.06, 35.93], [-8.21, -0.54, 35.7], [-0.76, 4.15, 35.8], [-8.22, 2.59, 33.94], [-0.73, 1.02, 33.83], [-8.24, -0.51, 33.65], [-6.73, -2.08, 32.1], [-8.3, 2.66, 31.89], [-6.8, 1.1, 31.77], [-8.27, -0.46, 29.92], [-6.79, -2.02, 30.07], [-8.35, 2.72, 29.78], [-0.92, 1.12, 28.06], [-8.37, -0.33, 27.86], [-0.79, 4.37, 27.98], [-5.29, 2.67, 37.67], [-3.8, 1.1, 37.94], [-5.18, -0.57, 37.61], [-6.75, 1.06, 35.93], [-5.22, 2.57, 35.7], [-6.74, -2.07, 35.8], [-5.23, -0.52, 33.94], [-6.72, 1.02, 33.83], [-5.24, 2.61, 33.65], [-3.73, 1.02, 32.05], [-5.3, -0.45, 31.88], [-3.81, 4.21, 31.77], [-5.27, 2.7, 29.88], [-3.77, 1.1, 30.01], [-5.36, -0.46, 29.77], [-6.72, 1.1, 28.1], [-5.43, 2.85, 27.79], [-7.08, -1.99, 28.0], [-2.29, -0.45, 37.67], [-0.8, 4.21, 37.94], [-2.19, 2.55, 37.61], [-3.76, 4.17, 35.93], [-2.22, -0.54, 35.7], [-3.75, 1.04, 35.8], [-2.23, 2.59, 33.94], [-3.72, 4.13, 33.83], [-2.25, -0.51, 33.65], [-0.74, 4.14, 32.09], [-2.31, 2.67, 31.88], [-0.82, 1.11, 31.78], [-2.28, -0.48, 29.87], [-0.81, 4.2, 30.05], [-2.36, 2.73, 29.75], [-3.72, 4.19, 28.07], [-2.45, -0.35, 27.82], [-4.11, 1.18, 28.0]], "relaxed_positions_A": [[-7.18, 2.07, 6.86], [-7.19, -0.01, 7.65], [-5.39, 1.04, 8.39], [-7.18, -0.0, 9.8], [-5.39, 1.03, 10.54], [-7.18, 2.07, 11.27], [-5.39, 1.04, 12.74], [-7.19, 2.07, 13.48], [-7.19, 0.0, 14.21], [-7.19, 2.07, 15.68], [-7.19, 0.0, 16.41], [-5.39, 1.04, 17.14], [-7.19, 0.0, 18.61], [-5.39, 1.04, 19.34], [-7.19, 2.07, 20.08], [-5.38, 1.07, 21.52], [-7.14, 2.1, 22.27], [-7.13, 0.02, 22.96], [-7.12, 2.02, 24.51], [-7.2, -0.05, 25.05], [-5.55, 0.87, 26.23], [-3.59, 2.07, 6.86], [-3.59, -0.01, 7.65], [-1.79, 1.04, 8.39], [-3.59, -0.0, 9.8], [-1.8, 1.03, 10.54], [-3.59, 2.07, 11.27], [-1.8, 1.04, 12.74], [-3.59, 2.07, 13.48], [-3.59, 0.0, 14.21], [-3.59, 2.07, 15.68], [-3.59, 0.0, 16.41], [-1.8, 1.04, 17.14], [-3.59, 0.0, 18.61], [-1.8, 1.04, 19.34], [-3.59, 2.07, 20.08], [-1.78, 1.06, 21.58], [-3.64, 2.07, 22.29], [-3.63, -0.01, 22.96], [-3.66, 1.95, 24.54], [-3.64, -0.08, 25.21], [-1.42, 1.24, 26.03], [-5.39, -1.04, 6.86], [-5.39, 3.1, 7.65], [-3.59, 4.15, 8.39], [-5.39, 3.11, 9.8], [-3.6, 4.15, 10.54], [-5.39, -1.04, 11.27], [-3.59, 4.15, 12.74], [-5.39, -1.04, 13.48], [-5.39, 3.11, 14.21], [-5.39, -1.04, 15.68], [-5.39, 3.11, 16.41], [-3.59, 4.15, 17.14], [-5.39, 3.11, 18.61], [-3.59, 4.15, 19.34], [-5.39, -1.04, 20.08], [-3.58, 4.13, 21.52], [-5.36, -1.07, 22.28], [-5.38, 3.12, 23.03], [-5.39, -1.02, 24.49], [-5.39, 2.95, 25.46], [-3.62, 4.09, 25.95], [-8.98, -1.04, 6.86], [-0.0, 6.21, 7.65], [-7.18, -2.08, 8.39], [-8.98, 3.11, 9.8], [-7.19, -2.08, 10.54], [-8.98, -1.04, 11.27], [-7.19, -2.07, 12.74], [0.0, 2.07, 13.48], [0.0, 0.0, 14.21], [0.0, 2.07, 15.68], [0.0, 0.0, 16.41], [-7.19, -2.07, 17.14], [0.0, 0.0, 18.61], [-7.19, -2.07, 19.34], [0.0, 2.07, 20.08], [-7.2, -2.08, 21.54], [-0.01, 2.08, 22.25], [-8.95, 3.05, 23.03], [-8.91, -1.0, 24.34], [-8.95, -3.12, 25.17], [-7.19, -2.07, 25.92], [-1.79, 5.19, 6.86], [-1.8, 3.1, 7.65], [-8.98, 1.04, 8.39], [-1.8, 3.11, 9.8], [-0.0, 4.15, 10.54], [-1.8, 5.18, 11.27], [0.0, 4.15, 12.74], [-1.8, 5.19, 13.48], [-1.8, 3.11, 14.21], [-1.8, 5.19, 15.68], [-1.8, 3.11, 16.41], [0.0, 4.15, 17.14], [-1.8, 3.11, 18.61], [0.0, 4.15, 19.34], [-1.8, 5.19, 20.08], [-0.02, 4.12, 21.56], [-1.81, 5.19, 22.29], [-1.87, 3.15, 23.09], [-1.88, 5.35, 24.48], [-1.83, 3.1, 25.23], [-0.16, 4.22, 25.85], [-8.39, -0.35, 37.66], [-6.9, -1.91, 37.93], [-8.28, 2.64, 37.6], [-0.87, 1.16, 35.92], [-8.32, -0.44, 35.69], [-0.86, 4.25, 35.79], [-8.33, 2.69, 33.93], [-0.83, 1.12, 33.82], [-8.34, -0.41, 33.64], [-6.85, -1.97, 32.08], [-8.34, 2.71, 31.85], [-6.85, 1.14, 31.72], [-8.35, -0.41, 29.93], [-6.84, -1.99, 30.05], [-8.37, 2.73, 29.75], [-1.0, 1.17, 28.07], [-8.39, -0.35, 27.85], [-0.77, 4.32, 27.93], [-5.39, 2.76, 37.66], [-3.9, 1.2, 37.93], [-5.28, -0.47, 37.6], [-6.86, 1.16, 35.92], [-5.32, 2.67, 35.69], [-6.85, -1.97, 35.79], [-5.33, -0.42, 33.93], [-6.82, 1.12, 33.82], [-5.35, 2.7, 33.64], [-3.84, 1.13, 32.04], [-5.35, -0.4, 31.86], [-3.85, 4.26, 31.74], [-5.3, 2.77, 29.87], [-3.85, 1.14, 29.99], [-5.36, -0.49, 29.76], [-6.78, 1.12, 28.16], [-5.42, 2.86, 27.76], [-7.08, -1.94, 28.0], [-2.4, -0.35, 37.66], [-0.91, 4.31, 37.93], [-2.29, 2.64, 37.6], [-3.86, 4.27, 35.92], [-2.33, -0.44, 35.69], [-3.85, 1.14, 35.79], [-2.34, 2.69, 33.93], [-3.83, 4.23, 33.82], [-2.35, -0.41, 33.64], [-0.86, 4.26, 32.05], [-2.36, 2.71, 31.84], [-0.88, 1.16, 31.73], [-2.38, -0.43, 29.87], [-0.88, 4.24, 30.01], [-2.42, 2.77, 29.71], [-3.78, 4.27, 28.05], [-2.42, -0.37, 27.79], [-4.13, 1.11, 27.93]], "largest_force_eV_per_A": 0.054}, "run_times": ["structure search with the learned potential PET-MAD and D3 (159 atoms): 521 s on 16 vCPUs (AMD EPYC).", "r²SCAN+rVV10 potentials and edges of a bulk crystal in our DFT code (3 atoms): 3 s on 16 vCPUs (AMD EPYC).", "HSE06 band edges of a bulk crystal in our DFT code (3 atoms): 7 s on 16 vCPUs (Intel Xeon).", "r²SCAN+rVV10 relaxation of a slab in our DFT code, 3 runs (54 to 159 atoms): 69 to 1,469 s each on 16 vCPUs (AMD EPYC).", "r²SCAN+rVV10 single point of a slab in our DFT code, 3 runs (54 to 159 atoms): 62 to 476 s each on 16 vCPUs (AMD EPYC)."]}